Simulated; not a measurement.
{"property": "ideal tensile strength", "host": "ZnO", "host_structure": "wurtzite", "load": "tension along [0 0 0 1]", "hydrostatic_pressure_GPa": 8, "series": ["The ideal strength of wurtzite ZnO in tension along [0 0 0 1], by pressure"], "definition": "The crystal is stretched along [0 0 0 1], which is z, with its atoms and the other five stresses relaxed. The x axis is along [2 -1 -1 0]. The pressure, which is negative in tension, is applied first and kept. Strains are from that state, and stresses are beyond it. The ideal strength is the first peak of the true stress against the engineering strain, along a path that keeps the cell's periodicity and the symmetry that the load leaves. It is an upper bound for a crystal with no defects, and real ones usually fail far below it.", "method": "r²SCAN, PBEsol and RPBE each relaxed the crystal and followed its own path, in VASP 6.6.1 (a patched build), in a cell of 4 atoms with 3,000 k-points and Gaussian smearing of 0.1 eV. All values are from plane waves to 600 eV and the PAW datasets Zn_GW and O_GW_new. Stresses were corrected for the basis's Pulay stress. An optimiser of ours relaxed whatever the load's symmetry leaves free, until what was left should change the stress by about 1% or 0.02 GPa, though a point, even the peak, can be some 6% high where the crystal is about to give way. The highest point was then nudged, within that symmetry, and relaxed again more tightly. A fall of under 2% or 0.03 GPa isn't counted as a peak. The peak is the highest calculated point, so its strain can be off by half a step, and its stress can be about 2% low. HSE06 is a single point at r²SCAN's peak, on 144 k-points. Its stress is the slope of its energy along that path, with r²SCAN's change to the finer mesh added, so it only estimates its own peak. The runs had no spin, and at the highest stress a start from parallel moments found no lower state. r²SCAN's path was tested near its highest stress, and further back if it was unstable there. The test took the phonons by finite displacements (Phonopy), at the 8 wavevectors of a supercell of 32 atoms with 81 k-points, and long waves in every direction from the elastic constants under that stress. It misses instabilities at other wavevectors, and any that has healed by that strain. Wavevectors are in the conventional cell's reciprocal vectors. Gaps are those on the k-mesh. There is no spin–orbit coupling, zero-point motion or temperature.", "known_errors": "Values of this sort haven't been checked against measurements. In a sample of cases, a finer k-mesh with less smearing moved most peaks by under 1%, but several metals' by up to 7%. Where a curve pauses, the mesh can also decide whether that pause counts as the first peak, and so change the value severalfold. Single points in a second code, our DFT code, on the same structures gave most peak stresses within 2%, and all over 1 GPa within 6%. Where PBEsol's peak was estimated in the same way as HSE06's, as a test, it missed that functional's own by 1% at the median, but by over 10% in a few cases.", "peak_stress_GPa": {"r2SCAN": 42.1, "PBEsol": 41.5, "RPBE": 30.0, "HSE06": 39.8}, "agreement": "The methods span 12.1 GPa, or 32% of their mean size.", "strain_at_the_peak_percent": {"r2SCAN": 22.5, "PBEsol": 22.5, "RPBE": 18.9}, "how_the_path_ends": {"r2SCAN, PBEsol and RPBE": "The stress passes through a smooth peak."}, "earlier_instability": "In r²SCAN no tested phonon or long wave is clearly unstable at a strain of 22.5%, where the stress is 100% of its highest.", "unstrained_crystal": {"space_group": "P6_3mc (186)", "conventional_cell_to_which_the_indices_refer": {"r2SCAN": {"a_ang": 3.189, "c_ang": 5.132, "gamma": 120.0}, "PBEsol": {"a_ang": 3.178, "c_ang": 5.131, "gamma": 120.0}, "RPBE": {"a_ang": 3.255, "c_ang": 5.246, "gamma": 120.0}}, "structure_r2SCAN": {"cell_ang": [[3.189, 0.0, 0.0], [-1.595, 2.762, 0.0], [0.0, 0.0, 5.132]], "atoms_ang": ["Zn 0.000 1.841 -0.008", "Zn 1.595 0.921 2.558", "O 0.000 1.841 1.942", "O 1.595 0.921 4.508"]}}, "path_r2SCAN": {"columns": ["strain_percent", "stress_GPa", "enthalpy_meV_per_atom", "volume_change_percent", "strain_along_x_percent", "strain_along_y_percent", "the_Zn–O_bond_that_stretches_most_ang", "gap_eV"], "rows": ["0.0 | 0.01 | 0.0 | 0.0 | 0.0 | 0.0 | 1.95 | 1.3", "1.0 | 1.42 | 0.5 | 0.2 | -0.4 | -0.4 | 1.95 | 1.28", "2.5 | 3.56 | 3.0 | 0.6 | -0.9 | -0.9 | 1.949 | 1.25", "5.0 | 7.79 | 12.7 | 1.1 | -1.9 | -1.9 | 1.953 | 1.18", "7.5 | 12.8 | 30.1 | 1.7 | -2.8 | -2.8 | 1.961 | 1.09", "10.0 | 18.3 | 55.8 | 2.3 | -3.6 | -3.6 | 1.976 | 0.97", "12.5 | 24.1 | 90.3 | 2.9 | -4.3 | -4.3 | 1.994 | 0.82", "15.0 | 30.0 | 133.9 | 3.9 | -4.9 | -4.9 | 2.02 | 0.64", "17.5 | 35.6 | 186.2 | 5.0 | -5.5 | -5.5 | 2.053 | 0.43", "20.0 | 40.1 | 246.0 | 6.6 | -5.8 | -5.8 | 2.103 | 0.21", "22.5 | 42.1 | 310.8 | 9.0 | -5.7 | -5.7 | 2.189 | 0.0", "23.8 | 41.0 | 343.4 | 10.8 | -5.4 | -5.4 | 2.253 | 0.0", "25.0 | 32.9 | 373.4 | 15.6 | -3.8 | -3.8 | 2.426 | 0.33"]}, "tests_of_stability_r2SCAN": {"columns": ["strain_percent", "lowest_phonon", "stiffness_of_the_softest_long_wave_GPa"], "rows": ["22.5 | 2.06 THz at q = (0, 0, 0.5) | 6.4"]}, "path_PBEsol_strain_percent_and_stress_GPa": "0.0 -0.01; 1.0 1.3; 2.5 3.52; 5.0 7.73; 7.5 12.5; 10.0 17.7; 12.5 23.4; 15.0 29.2; 17.5 34.6; 20.0 39.2; 22.5 41.5; 23.8 41.3; 25.0 37.8", "path_RPBE_strain_percent_and_stress_GPa": "0.0 -0.06; 1.0 1.33; 2.5 3.52; 5.0 7.55; 7.5 12.0; 10.0 16.6; 12.5 21.4; 15.0 25.8; 17.5 29.3; 18.9 30.0; 20.0 29.7; 20.3 29.2; 20.6 28.5; 21.2 25.4; 22.5 13.2", "at_the_highest_stress_r2SCAN": {"space_group": "P6_3mc (186)", "stresses_xx_yy_zz_yz_xz_xy_GPa_tension_positive": [-0.05, -0.05, 42.1, 0.0, 0.0, 0.0], "bonds_in_the_cell_with_their_lengths_unstrained_and_here_ang": ["2 Zn–O: 1.95 to 2.19", "6 Zn–O: 1.94 to 1.98"], "structure": {"cell_ang": [[3.008, 0.0, 0.0], [-1.504, 2.605, 0.0], [0.0, 0.0, 6.287]], "atoms_ang": ["Zn 0.000 1.737 0.090", "Zn 1.504 0.868 3.234", "O 0.000 1.737 2.280", "O 1.504 0.868 5.423"]}}, "gaps_there_on_HSE06's_mesh_eV": {"HSE06": 1.13, "r2SCAN": 0.0}, "run_times": ["r²SCAN relaxation of the crystal, in VASP, 2 runs (4 atoms): 205 to 609 s each on 16 vCPUs (AMD EPYC, Intel Xeon).", "r²SCAN relaxations along the path, in VASP (4 atoms): 1,216 s on 16 vCPUs (AMD EPYC).", "r²SCAN single point at the peak, and a trial of moments, in VASP (4 atoms): 190 s on 16 vCPUs (AMD EPYC).", "HSE06 single point at the peak, in VASP (4 atoms): 300 s on 32 vCPUs (Intel Xeon).", "r²SCAN single point at the peak, in VASP (4 atoms): 19 s on 16 vCPUs (AMD EPYC).", "r²SCAN phonons and stiffness of the unstrained crystal, in VASP (32 atoms): 4,024 s on 32 vCPUs (AMD EPYC).", "r²SCAN phonons and stiffness of the strained crystal, in VASP (32 atoms): 2,760 s on 32 vCPUs (AMD EPYC).", "PBEsol relaxation of the crystal, in VASP (4 atoms): 72 s on 16 vCPUs (AMD EPYC).", "PBEsol relaxations along the path, in VASP (4 atoms): 332 s on 16 vCPUs (AMD EPYC).", "RPBE relaxation of the crystal, in VASP (4 atoms): 94 s on 16 vCPUs (AMD EPYC).", "RPBE relaxations along the path, in VASP (4 atoms): 526 s on 16 vCPUs (Intel Xeon)."]}